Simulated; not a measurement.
{"material": "Fm-3m CeO₂(111) on Fd-3m Ge(111)", "family": "junctions of semiconductors and insulators", "design": {"substrate": "Ge", "film": "CeO2", "fit": 1}, "method": "One abrupt interface between two stoichiometric slabs in vacuum, at 0 K, with the film strained to the substrate. Indices are on the axes of each space group's standard setting. Each crystal was relaxed beforehand in r²SCAN+rVV10 in VASP. The learned potential PET-MAD ranked its faces and endings, and with D3 chose the arrangement, and but for magnetic metals and some other magnets set the film's thinning and inner displacements and each slab's far face, which DFT holds as they are. r²SCAN+rVV10 in our DFT code (PAW, 480 eV, dipole correction) relaxed up to 6 Å on each side of the interface, and the same atoms of each slab alone, for up to three pairs of endings. The values are those of the pair with the highest work of separation less the cost of its two cuts, which is the potential's less what the bare slabs gain in DFT. Band edges are those of the unstrained bulk crystals in HSE06, plus any spin–orbit shift from r²SCAN in VASP, lined up by the atoms' potentials in each slab's middle, and followed to the interface along any field there.", "check_against_measurements": {"summary": "The valence offsets were compared with published measurements on 103 pairs, whatever face was measured, and the conduction offsets on 40, many of them derived from measured gaps. They were 0.91 and 0.93 eV off (root mean square). Half of the valence offsets were within 0.38 eV, but 19 missed by over 1 eV, and the worst by 3.9 eV. Sorted afterwards, those with a face that is said to be made neutral by a partly filled plane, or with a warning of a field, did no better than predicting no change, and those with a gap of over 6 eV were about 1.2 eV off. The work and the dipole are unchecked. About a fifth of the library was added after this comparison: most of its magnets, ordered alloys and semimetals, every crystal of over 24 atoms, and those with Pr, Nd or a noble gas.", "properties": {"valence offset": {"bar": "missed, with a mean error in a change of 0.92 eV, against a bar of 0.35 and 1.76 for predicting no change", "least_change_taken_as_resolved": "0.95 eV"}, "conduction offset": {"bar": "missed, with a mean error in a change of 0.70 eV, against a bar of 0.35 and 1.42 for predicting no change", "least_change_taken_as_resolved": "0.95 eV"}}}, "known_limit": "Our DFT code often warns that a k-mesh, which is shifted off Γ, lacks the crystal's symmetry. For 107 bulk crystals with that warning, the HSE06 gaps were within 0.1 eV of VASP's. Its effect on the slabs is untested.", "warnings": ["Nothing tests how far the two crystals would react in time, or whether this interface could be grown. Other faces, endings or oxygen contents can give very different values."], "caution": "Some of these results are doubtful; see the notes after them.", "substrate": {"formula": "Ge", "space_group": "Fd-3m", "lattice_lengths_A": [5.658, 5.658, 5.658], "face": "(111)", "cells_in_the_ending": 1, "outer_planes_before_relaxing": "Ge, Ge at 0.8 Å", "hse06_gap_eV": 0.67, "r2scan_rvv10_gap_without_spin_orbit_coupling_eV": 0.44, "spin_orbit_coupling_included": true}, "film": {"formula": "CeO2", "space_group": "Fm-3m", "lattice_lengths_A": [5.422, 5.422, 5.422], "face": "(111)", "cells_in_the_ending": 1, "outer_planes_before_relaxing": "O, Ce at 0.8 Å, O at 1.6 Å", "on_the_relaxed_bare_face": "each element's outermost atom lies at a depth of 0.0 Å for O and 0.7 Å for Ce", "note": "The lattice lengths are the unstrained crystal's, and the bare levels the strained film's.", "hse06_gap_eV": 3.48, "r2scan_rvv10_gap_without_spin_orbit_coupling_eV": 2.23, "spin_orbit_coupling_included": true}, "fit": "1 cell of CeO₂(111) on 1 of Ge(111), with [1-10] along [10-1], in 13.9 Å² and 33 atoms; the film is strained by +4.3% and +4.3% in the plane and −4.4% along its normal", "values": {"valence_offset_eV": -2.06, "conduction_offset_eV": 0.75, "shortest_distance_across_A": 1.8, "alignment": "straddling (type I), with the lower conduction edge in Ge and the higher valence edge in Ge"}, "standard_errors": {}, "definitions": {"valence_offset_eV": "The film's valence edge less the substrate's.", "conduction_offset_eV": "The film's conduction edge less the substrate's.", "shortest_distance_across_A": "The shortest distance between an atom of the substrate and one of the film."}, "search": ["the learned potential PET-MAD, with D3's dispersion, relaxed 32 placings, and has a work of separation of 2.20 J/m² for this one", "Ge ends, before relaxing and in one cell of its face, in Ge, Ge at 0.8 Å", "CeO₂ ends, before relaxing and in one cell of its face, in O, Ce at 0.8 Å, O at 1.6 Å", "the far face of Ge, away from the interface, is capped with hydrogen, which the count of atoms includes"], "bonding": "shortest distance across 1.80 Å (O–Ge, the film's atom first); contacts within 1.17 times their covalent radii and 0.7 Å of both atoms' shortest: O–Ge 7.2 per nm² at 1.80 Å, Ce–Ge 7.2 per nm² at 3.73 Å", "structure": {"cell_A": [[4.001, 0.0, 0.0], [-2.0, 3.465, 0.0], [0.0, 0.0, 53.76]], "symbols": "Ge Ge Ge Ge Ge Ge Ge Ge Ge Ge Ge Ge Ge Ge H O Ce O O Ce O O Ce O O Ce O O Ce O O Ce O", "substrate_atoms": 15, "positions_from_the_learned_potential_A": [[2.01, 1.16, 8.24], [0.01, 2.31, 9.02], [0.01, 2.31, 11.46], [0.01, 0.0, 12.29], [0.0, 0.0, 14.74], [2.0, 1.15, 15.55], [2.0, 1.15, 18.0], [0.0, 2.31, 18.82], [0.0, 2.31, 21.27], [0.0, 0.0, 22.09], [3.99, 0.0, 24.54], [1.99, 1.15, 25.36], [1.99, 1.15, 27.79], [-0.01, 2.31, 28.62], [2.01, 1.16, 6.7], [1.99, 1.16, 47.06], [-0.01, 2.32, 46.42], [3.99, 0.01, 45.66], [-0.01, 2.32, 44.21], [3.99, 0.01, 43.47], [1.99, 1.16, 42.74], [3.99, 0.01, 41.22], [1.99, 1.16, 40.49], [-0.01, 2.32, 39.75], [1.99, 1.16, 38.23], [-0.01, 2.32, 37.49], [3.99, 0.01, 36.76], [-0.01, 2.32, 35.16], [3.99, 0.01, 34.53], [1.99, 1.16, 33.67], [3.99, 0.0, 32.12], [1.99, 1.16, 31.54], [-0.01, 2.32, 30.44]], "relaxed_positions_A": [[2.01, 1.16, 8.24], [0.01, 2.31, 9.02], [0.01, 2.31, 11.46], [0.01, 0.0, 12.29], [0.0, 0.0, 14.74], [2.0, 1.15, 15.55], [2.0, 1.15, 18.0], [0.0, 2.31, 18.82], [0.0, 2.31, 21.27], [0.0, 0.0, 22.09], [4.0, -0.0, 24.54], [2.0, 1.16, 25.35], [2.0, 1.15, 27.79], [-0.0, 2.31, 28.59], [2.01, 1.16, 6.7], [2.0, 1.16, 47.04], [-0.01, 2.31, 46.4], [4.0, 0.0, 45.64], [-0.0, 2.31, 44.19], [3.99, 0.01, 43.45], [1.99, 1.16, 42.72], [3.99, 0.0, 41.2], [1.99, 1.16, 40.47], [-0.01, 2.31, 39.73], [1.99, 1.16, 38.21], [-0.01, 2.31, 37.48], [3.99, 0.0, 36.74], [-0.01, 2.31, 35.17], [3.99, 0.0, 34.5], [1.99, 1.16, 33.65], [3.99, 0.0, 32.08], [1.99, 1.16, 31.52], [-0.01, 2.31, 30.39]], "largest_force_eV_per_A": 0.016}, "notes_on_the_results": {"warnings": ["Alone, the slab of Ge has states deep in its gap, as a face that isn't fully reconstructed does. Its bare levels, the dipole and the work may therefore be far from a real surface's, and so may the line-up where the crystals hardly bond.", "The slab of CeO₂ carries a field, by which its levels are put 0.22 eV lower at the interface than in its middle. The values are less sure for that.", "The joined cell has next to no gap in r²SCAN, so the offsets depend on how the states there are filled."]}, "run_times": ["structure search with the learned potential PET-MAD and D3 (33 atoms): 95 s on 16 vCPUs (AMD EPYC).", "r²SCAN+rVV10 potentials and edges of a bulk crystal in our DFT code (2 atoms): 3 s on 16 vCPUs (AMD EPYC).", "HSE06 band edges of a bulk crystal in our DFT code (2 atoms): 4 s on 16 vCPUs (AMD EPYC).", "r²SCAN+rVV10 potentials and edges of a bulk crystal in our DFT code (3 atoms): 14 s on 16 vCPUs (AMD EPYC).", "HSE06 band edges of a bulk crystal in our DFT code (3 atoms): 74 s on 16 vCPUs (AMD EPYC).", "r²SCAN+rVV10 relaxation of a slab in our DFT code, 2 runs (18 to 33 atoms): 273 to 731 s each on 16 vCPUs (AMD EPYC).", "r²SCAN+rVV10 single point of a slab in our DFT code, 2 runs (18 to 33 atoms): 62 to 366 s each on 16 vCPUs (Intel Xeon).", "r²SCAN+rVV10 relaxation of a slab in our DFT code (15 atoms): 34 s on 16 vCPUs (AMD EPYC).", "r²SCAN+rVV10 single point of a slab in our DFT code (15 atoms): 7 s on 16 vCPUs (AMD EPYC)."]}